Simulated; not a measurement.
{"material": "P6₃/mmc Ti₂AlN(0001) on P-3m1 CaMg₂N₂(0001)", "family": "metals on semiconductors and insulators", "design": {"substrate": "CaMg2N2", "film": "Ti2AlN", "fit": 1}, "method": "One abrupt interface between two stoichiometric slabs in vacuum, at 0 K, with the film strained to the substrate. Indices are on the axes of each space group's standard setting. Each crystal was relaxed beforehand in r²SCAN+rVV10 in VASP. The learned potential PET-MAD ranked its faces and endings, and with D3 chose the arrangement, and but for magnetic metals and some other magnets set the film's thinning and inner displacements and each slab's far face, which DFT holds as they are. r²SCAN+rVV10 in our DFT code (PAW, 480 eV, dipole correction) relaxed up to 6 Å on each side of the interface, and the same atoms of each slab alone, for up to three pairs of endings. The values are those of the pair with the highest work of separation less the cost of its two cuts, which is the potential's less what the bare slabs gain in DFT. Band edges are those of the unstrained bulk crystals in HSE06, plus any spin–orbit shift from r²SCAN in VASP, lined up by the atoms' potentials in each slab's middle, and followed to the interface along any field there.", "check_against_measurements": {"summary": "The barriers were compared with published measurements on 249 pairs, whatever face was measured and with a pair's two barriers related by its measured gap, and were 0.45 eV off for electrons and 0.53 for holes (root mean square), with the largest misses on wide gaps. Their differences between two substrates under one metal beat predicting none, though for electrons only narrowly without the gaps of over 5 eV, but those between two metals on one substrate didn't: they were 0.44 eV off against 0.38, though 70% of those measured at 0.2 eV or more had the right sign. The works were compared with those of 62 pairs, mostly from liquid drops on ceramics or glass and then raised by 28% (the median by which the solid metals' calculated surface energies exceed their liquids' measured surface tensions), and were 0.76 J/m² too high on average, most of all on nitrides, SiC and diamond, and their differences were worse than predicting none (1.04 against 0.54 J/m²). The dipole is unchecked. Where two metals' barriers were calculated to differ by 0.65 eV or more, the measured difference was typically a third of that, so a ranking of metals is the calculation's, and may not hold in real contacts. The 25 electron barriers that were calculated at 0.6 eV or less, with 1.5 eV or more for holes, were 0.5 eV too low on average. About a fifth of the library was added after this comparison: most of its magnets, ordered alloys and semimetals, every crystal of over 24 atoms, and those with Pr, Nd or a noble gas. Eleven electron barriers with those metals, seven of them Cr's, were then 0.77 eV off, or 0.43 without Cr on BN, which was 2.2 eV too low. Three more were stopped unfinished.", "properties": {"electron barrier": {"bar": "missed, with an error in a change of substrate of 0.63 eV, against a bar of 0.40 and 1.31 for predicting no change", "least_change_taken_as_resolved": "0.65 eV"}, "hole barrier": {"bar": "missed, with an error in a change of substrate of 0.80 eV, against a bar of 0.40 and 1.71 for predicting no change", "least_change_taken_as_resolved": "0.8 eV"}}, "failed": {"a barrier's change between two metals on one substrate": "an error of 0.44 eV, against a bar of 0.40 and 0.38 for predicting no change", "work of separation": "an error in a change of 1.04 J/m², against a bar of 0.45 and 0.54 for predicting no change"}}, "known_limit": "Against measurements of liquid metals on crystals with a gap, this method's works of separation did worse than predicting no change. They are those of ideal, clean faces, and can be many times the measured ones, above all on diamond, SiC and nitrides.", "warnings": ["Nothing tests how far the two crystals would react in time, or whether this interface could be grown. Other faces, endings or oxygen contents can give very different values."], "caution": "Some of these results are doubtful; see the notes after them.", "substrate": {"formula": "CaMg2N2", "space_group": "P-3m1", "lattice_lengths_A": [3.523, 3.523, 6.041], "face": "(0001)", "cells_in_the_ending": 1, "outer_planes_before_relaxing": "Mg, N at 0.6 Å, Ca at 2.2 Å", "on_the_relaxed_bare_face": "each element's outermost atom lies at a depth of 0.0 Å for Mg, 0.6 Å for N and 2.2 Å for Ca", "hse06_gap_eV": 3.31, "r2scan_rvv10_gap_without_spin_orbit_coupling_eV": 2.78, "spin_orbit_coupling_included": false, "bare_ionisation_energy_eV": 3.78, "bare_electron_affinity_eV": 0.47}, "film": {"formula": "Ti2AlN", "space_group": "P6_3/mmc", "lattice_lengths_A": [2.975, 2.975, 13.605], "face": "(0001)", "cells_in_the_ending": 1, "outer_planes_before_relaxing": "Ti, N at 1.2 Å, Ti at 2.3 Å", "on_the_relaxed_bare_face": "each element's outermost atom lies at a depth of 0.0 Å for Ti, 1.1 Å for N and 4.5 Å for Al", "note": "The lattice lengths are the unstrained crystal's, and the bare levels the strained film's.", "bare_work_function_eV": 4.91}, "fit": "4 cells of Ti₂AlN(0001) on 3 of CaMg₂N₂(0001), with [2-1-10] along [1-100], in 32.2 Å² and 77 atoms; the film is strained by +2.5% and +2.5% in the plane and −1.2% along its normal", "values": {"electron_barrier_eV": 0.7, "hole_barrier_eV": 2.61, "work_of_separation_J_per_m2": 2.32, "shortest_distance_across_A": 2.07, "interface_dipole_eV": 3.74}, "standard_errors": {}, "definitions": {"electron_barrier_eV": "The substrate's conduction edge less the Fermi level.", "hole_barrier_eV": "The Fermi level less the substrate's valence edge.", "work_of_separation_J_per_m2": "The energy to part the interface into two relaxed slabs, with the film still strained.", "shortest_distance_across_A": "The shortest distance between an atom of the substrate and one of the film.", "interface_dipole_eV": "How far joining raises the film's levels against the substrate's, from where a common vacuum level puts them."}, "search": ["the learned potential PET-MAD, with D3's dispersion, relaxed 32 placings of 2 pairs of endings, and has a work of separation of 1.72 J/m² for this one", "CaMg₂N₂ ends, before relaxing and in one cell of its face, in Mg, N at 0.6 Å, Ca at 2.2 Å", "Ti₂AlN ends, before relaxing and in one cell of its face, in Ti, N at 1.2 Å, Ti at 2.3 Å"], "other_endings": ["in the same DFT with Ti₂AlN ending in Al, Ti at 2.2 Å, which ranks 1.17 J/m² behind: electron barrier 1.71 eV, hole barrier 1.59 eV, dipole +1.83 eV and work of separation 1.13 J/m², with a bare work function of 4.01 eV for Ti₂AlN and Al–N nearest across (its joined cell's furthest atom, of N, moved 0.92 Å)"], "bonding": "shortest distance across 2.07 Å (Ti–N, the film's atom first); contacts within 1.17 times their covalent radii and 0.7 Å of both atoms' shortest: Ti–N 9.3 per nm² at 2.07–2.09 Å, Ti–Mg 9.3 per nm² at 3.16–3.22 Å", "structure": {"cell_A": [[0.0, 6.102, 0.0], [-5.285, -3.051, 0.0], [0.0, 0.0, 44.8]], "symbols": "Mg N Ca N Mg Mg N Ca N Mg Mg N Ca N Mg Mg N Ca N Mg Mg N Ca N Mg Mg N Ca N Mg Mg N Ca N Mg Mg N Ca N Mg Mg N Ca N Mg Al Ti N Ti Al Ti N Ti Al Ti N Ti Al Ti N Ti Al Ti N Ti Al Ti N Ti Al Ti N Ti Al Ti N Ti", "substrate_atoms": 45, "positions_from_the_learned_potential_A": [[-1.76, 1.02, 7.25], [-3.52, 2.04, 7.85], [-3.52, 0.0, 9.45], [-1.76, 1.02, 11.07], [-3.52, 2.03, 11.62], [-1.76, 1.02, 13.31], [-3.52, 2.03, 13.87], [-3.52, -0.0, 15.48], [-1.76, 1.02, 17.1], [-3.52, 2.03, 17.66], [-1.76, 1.02, 19.35], [-3.52, 2.04, 19.88], [-3.52, 0.01, 21.53], [-1.76, 1.02, 22.98], [-3.53, 2.06, 23.76], [-3.52, -2.03, 7.25], [-5.28, -1.02, 7.85], [-5.28, -3.05, 9.45], [-3.52, 4.07, 11.07], [-5.28, -1.02, 11.62], [-3.52, -2.03, 13.31], [-0.0, 2.03, 13.87], [0.0, 0.0, 15.48], [-3.52, -2.03, 17.1], [-0.0, 2.03, 17.66], [-3.52, -2.03, 19.35], [-5.28, -1.02, 19.88], [-0.01, -0.0, 21.53], [-3.52, 4.07, 23.14], [-5.26, -1.03, 23.76], [-5.28, 1.02, 7.25], [-1.76, -1.02, 7.85], [-1.75, 3.06, 9.45], [-5.28, 1.02, 11.07], [-1.76, 5.09, 11.62], [-0.0, 4.07, 13.31], [-1.76, 5.09, 13.87], [-1.76, 3.05, 15.48], [-0.0, 4.07, 17.1], [-1.76, 5.09, 17.66], [-0.0, 4.07, 19.35], [-1.76, -1.02, 19.88], [-1.75, 3.05, 21.53], [-0.0, 4.07, 22.98], [-1.78, 5.07, 23.76], [-4.35, 2.53, 37.55], [-3.48, 1.0, 35.34], [-5.24, 1.0, 34.19], [-4.36, 2.53, 33.06], [-3.48, 1.0, 30.88], [-4.35, 2.54, 28.67], [-5.24, 1.0, 27.56], [-3.48, 0.96, 26.49], [-4.35, -0.52, 37.55], [-3.48, 4.05, 35.34], [-5.24, -2.05, 34.19], [-4.36, -0.52, 33.06], [-3.48, 4.05, 30.88], [-4.35, -0.53, 28.67], [-5.24, -2.03, 27.57], [-3.48, 4.05, 26.32], [-1.71, 4.06, 37.55], [-0.84, 2.53, 35.34], [-2.6, 2.53, 34.19], [-1.72, 4.05, 33.06], [-0.84, 2.53, 30.88], [-1.73, 4.05, 28.67], [-2.62, 2.53, 27.57], [-0.87, 2.55, 26.5], [-1.71, 1.01, 37.55], [-0.84, 5.58, 35.34], [-2.6, -0.52, 34.19], [-1.72, 1.0, 33.06], [-0.84, 5.58, 30.88], [-1.72, 1.0, 28.69], [-2.59, -0.54, 27.57], [-0.81, 5.6, 26.49]], "relaxed_positions_A": [[-1.76, 1.02, 7.25], [-3.52, 2.04, 7.85], [-3.52, 0.0, 9.45], [-1.76, 1.02, 11.07], [-3.52, 2.03, 11.62], [-1.76, 1.02, 13.31], [-3.52, 2.03, 13.87], [-3.52, 0.0, 15.48], [-1.76, 1.02, 17.1], [-3.52, 2.03, 17.66], [-1.76, 1.02, 19.38], [-3.52, 2.04, 19.91], [-3.66, -0.07, 21.51], [-1.7, 0.98, 25.43], [-4.03, 2.35, 24.18], [-3.52, -2.03, 7.25], [-5.28, -1.02, 7.85], [-5.28, -3.05, 9.45], [-3.52, 4.07, 11.07], [-5.28, -1.02, 11.62], [-3.52, -2.03, 13.31], [0.0, 2.03, 13.87], [0.0, 0.0, 15.48], [-3.52, -2.03, 17.1], [0.0, 2.03, 17.66], [-3.52, -2.03, 19.33], [-5.28, -1.02, 19.91], [0.14, -0.08, 21.51], [-3.53, 4.07, 22.98], [-4.77, -0.73, 24.18], [-5.28, 1.02, 7.25], [-1.76, -1.02, 7.85], [-1.75, 3.06, 9.45], [-5.28, 1.02, 11.07], [-1.76, 5.09, 11.62], [0.0, 4.07, 13.31], [-1.76, 5.09, 13.87], [-1.76, 3.05, 15.48], [0.0, 4.07, 17.1], [-1.76, 5.09, 17.66], [-0.0, 4.07, 19.33], [-1.76, -1.02, 19.91], [-1.76, 3.22, 21.52], [-0.0, 4.08, 22.96], [-1.78, 4.52, 24.18], [-4.35, 2.51, 37.84], [-3.48, 0.98, 35.63], [-5.24, 0.98, 34.49], [-4.36, 2.51, 33.36], [-3.48, 0.98, 31.18], [-4.37, 2.49, 28.96], [-5.24, 0.99, 27.8], [-3.39, 0.96, 26.65], [-4.35, -0.54, 37.84], [-3.48, 4.03, 35.63], [-5.24, -2.07, 34.49], [-4.36, -0.54, 33.36], [-3.48, 4.03, 31.18], [-4.37, -0.52, 28.95], [-5.24, -2.05, 27.84], [-3.48, 4.04, 26.8], [-1.71, 4.04, 37.84], [-0.84, 2.51, 35.63], [-2.6, 2.51, 34.49], [-1.72, 4.03, 33.36], [-0.84, 2.51, 31.18], [-1.69, 4.04, 28.95], [-2.6, 2.5, 27.83], [-0.91, 2.44, 26.66], [-1.71, 0.99, 37.84], [-0.84, 5.56, 35.63], [-2.6, -0.54, 34.49], [-1.72, 0.98, 33.36], [-0.84, 5.56, 31.18], [-1.72, 0.99, 28.97], [-2.58, -0.54, 27.84], [-0.86, 5.65, 26.66]], "largest_force_eV_per_A": 0.02}, "notes_on_the_results": {"warnings": ["The slab of CaMg₂N₂ carries a field, by which its levels are put 0.29 eV lower at the interface than in its middle. The values are less sure for that.", "The joined cell has rearranged, moving an atom of N in CaMg₂N₂ by 2.3 Å, and another search could end elsewhere.", "The crystals have begun to react or mix, and the values include that. These atoms have lost at least half of their shortest bonds to their own crystal, and are bonded to the other: 1 N of CaMg₂N₂ (from Mg to Ti)."]}, "run_times": ["structure search with the learned potential PET-MAD and D3 (77 atoms): 95 s on 16 vCPUs (AMD EPYC).", "r²SCAN+rVV10 potentials and edges of a bulk crystal in our DFT code (5 atoms): 5 s on 16 vCPUs (AMD EPYC).", "HSE06 band edges of a bulk crystal in our DFT code (5 atoms): 5 s on 16 vCPUs (AMD EPYC).", "r²SCAN+rVV10 relaxation of a slab in our DFT code, 5 runs (32 to 77 atoms): 46 to 1,165 s each on 16 vCPUs (AMD EPYC, Intel Xeon).", "r²SCAN+rVV10 single point of a slab in our DFT code, 5 runs (32 to 77 atoms): 40 to 153 s each on 16 vCPUs (Intel Xeon)."]}